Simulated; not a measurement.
{"property": "nucleation of a metal on a surface: a small cluster, flat against heaped", "metal": "Sb", "atoms": 6, "substrate": "Si(111), with one H on each top Si atom", "series": ["Sb clusters on Si(111), with one H on each top Si atom, by the number of atoms", "Clusters of 6 atoms on Si(111), with one H on each top Si atom, by the metal", "Clusters of 6 Sb atoms, by the substrate"], "slab": "The slab was cut from the bulk crystal, with 3 bilayers and an H-capped back. The lowest bilayer and its H are held. Its cell has 72 atoms.", "method": "Plane-wave PAW DFT, with a dipole correction, a 2×2 k-mesh and 0.03 eV of Gaussian smearing, from which the energies are extrapolated to none. r²SCAN+rVV10 (cutoff 510 eV) chose the structures. PBEsol (510 eV) and rev-vdW-DF2 (510 eV) relaxed those again wherever they give a value, with no wider search. All are on r²SCAN+rVV10's lattice. HSE06+D3(BJ) (510 eV) gives single points on r²SCAN+rVV10's structures. In the DFT code each final energy had a search for lower electronic states with collinear spins, which doesn't try every magnetic order. There is no spin–orbit, zero-point or thermal term, and no vibrations were calculated. The free atom is in each method's lowest state, which needn't be the real atom's.", "search": "The learned potentials PET-MAD-S v1.6.0 and PET-OMat-S v1.0.0 (with D3) and a third one relaxed 490 random, grown and altered starts, and any that split or came within 4.3 Å of its periodic image was dropped. r²SCAN+rVV10 at 450 eV on a 1×1 k-mesh shifted off Γ began to relax 22 of their low structures, and went on with 7, of which 4 had the full settings. A potential also chose some of the relaxations' steps, but every structure here ends on DFT's own forces (at most 0.06 eV/Å, or 0.08 in the other relaxed methods).", "definitions": "A cluster is heaped if an atom sits on top of others, or stands over 1.2 Å above one and clearly further from the slab, so an upright one counts. Any other is called flat, and can be tilted, puckered or even three-dimensional. Either may be a saddle. One under which a bond of the slab has parted counts apart, as reacted. Reactions, alloying and defects weren't searched for. But for their difference, the energies are of the lower of flat and heaped, and a positive binding is a gain.", "known_errors": "This method missed our own marks against measurements. In r²SCAN+rVV10, dimers' binding on metals had a median error of 47% (0.09 eV; always guessing the measured median gives 34%), too strong in 6 of 14, with the right sign in 10 of 11 changes over 0.1 eV. Lone atoms' binding, nearly all on metals, had a median error of 26% (0.53 eV; always guessing the measured median gives 15%), too strong in 21 of 26, with the right sign in 48 of 62 changes over 0.1 eV. Whether the flat cluster of six is the lower gave the observed wetting in 50 of 59 pairs, and wrongly said 'wets' in 9 and 'does not wet' in 0, while guessing that metals alone are wetted gets 50. No nitride, silica or passivated face was among these. A search of twice the effort from another seed, on 25 random pairs of this sort, ended over 0.1 eV lower for 8 of 129 structures and as much higher for 1 (by at most 1.2 eV, or 11% of that one's binding against free atoms). It found 6 forms that the first hadn't, and missed 3. With a denser mesh (and a metal one layer thicker) or a wider sheet, the binding per atom of 12 clusters of four against free atoms moved by at most 0.09 eV (2%). Heaped less flat moved by at most 0.11 eV (10% of its mean size), but for one case whose new search missed the lowest heap, by 2.0 eV.", "doubts": ["Some of these results are doubtful; see the notes after them."], "note": "Its flat form's atoms differ in height by 1.1 Å, so that form isn't a level layer.", "energies_eV": {"heaped less flat, for the whole cluster (positive if flat is lower)": {"r²SCAN+rVV10": -1.99, "PBEsol": -1.98, "rev-vdW-DF2": -1.74, "HSE06+D3(BJ)": -2.06}, "binding per atom, against lone adatoms": {"r²SCAN+rVV10": 2.17, "PBEsol": 2.5, "rev-vdW-DF2": 2.29, "HSE06+D3(BJ)": 2.16}, "binding of the last atom, against a lone adatom": {"r²SCAN+rVV10": 2.67, "PBEsol": 3.11, "rev-vdW-DF2": 2.82}, "binding per atom, against free atoms": {"r²SCAN+rVV10": 2.32, "PBEsol": 2.63, "rev-vdW-DF2": 2.48, "HSE06+D3(BJ)": 2.45}, "binding against two clusters, of 4 and 2 atoms": {"r²SCAN+rVV10": 1.44, "PBEsol": 1.52, "rev-vdW-DF2": 1.25, "HSE06+D3(BJ)": 1.67}, "binding against two clusters, of 3 and 3 atoms": {"r²SCAN+rVV10": 2.76, "PBEsol": 3.05, "rev-vdW-DF2": 2.71}}, "agreement_on_the_sign": {"heaped less flat, for the whole cluster (positive if flat is lower)": "all 4 methods agree", "binding per atom, against lone adatoms": "all 4 methods agree"}, "reacted_over_the_lowest_intact_in_r²SCAN+rVV10_eV": -0.25, "structures_in_r²SCAN+rVV10": {"surface_cell_ang": [[11.53, 0.0], [-5.77, 9.99]], "flat": {"shape": "three-dimensional", "raised_atoms": 0, "distances_between_neighbours_ang": [2.67, 2.67, 2.68, 2.95, 2.96, 2.96, 2.96], "each_atom's_nearest_in_the_slab_ang": ["H 3.77", "H 3.03, H 3.12, H 3.33", "H 3.28", "H 3.34", "H 2.82", "H 3.66"], "heights_over_the_clean_slab's_highest_atom_but_H_ang": [4.79, 3.7, 3.99, 4.72, 3.81, 4.6], "largest_move_of_a_slab_atom_but_H_ang": 0.02, "bader_charge_e": 0.09, "atoms'_Hirshfeld_moments_muB": [0.1, -0.1, -0.5, 0.5, -0.4, 0.5], "moment_of_the_cell_muB": 0.0, "highest_filled_and_lowest_empty_level_on_the_mesh_from_the_vacuum_eV": [-4.98, -3.95], "binding_within_the_cluster_lifted_off_and_frozen_eV": 11.2, "binding_of_that_frozen_cluster_to_the_slab_eV": 0.71, "distance_to_its_periodic_image_ang": 5.5, "atoms_from_its_middle_ang": ["Sb 0.43 1.15 0.52", "Sb -0.42 -1.15 -0.57", "Sb -2.24 2.15 -0.27", "Sb -3.06 -0.28 0.45", "Sb 3.08 0.27 -0.45", "Sb 2.21 -2.14 0.33"], "nearest_slab_atoms_ang": ["H 1.58 -0.25 -2.79", "H -2.27 -0.27 -2.80", "H -0.31 3.04 -2.77", "H -4.20 3.05 -2.78", "H -0.33 -3.65 -2.77", "H 5.46 -0.28 -2.77"]}, "heaped": {"shape": "three-dimensional", "raised_atoms": 2, "distances_between_neighbours_ang": [2.85, 2.85, 2.87, 2.87, 2.87, 2.87, 2.88, 2.9, 2.9], "each_atom's_nearest_in_the_slab_ang": ["H 5.28", "H 2.94", "H 2.93", "H 2.91", "H 5.35", "H 2.92"], "heights_over_the_clean_slab's_highest_atom_but_H_ang": [6.44, 3.96, 3.99, 3.95, 6.47, 3.98], "largest_move_of_a_slab_atom_but_H_ang": 0.02, "bader_charge_e": 0.07, "atoms'_Hirshfeld_moments_muB": [0.0, 0.0, 0.0, 0.0, 0.0, 0.0], "moment_of_the_cell_muB": 0.0, "highest_filled_and_lowest_empty_level_on_the_mesh_from_the_vacuum_eV": [-4.97, -3.68], "binding_within_the_cluster_lifted_off_and_frozen_eV": 13.29, "binding_of_that_frozen_cluster_to_the_slab_eV": 0.61, "distance_to_its_periodic_image_ang": 7.7, "atoms_from_its_middle_ang": ["Sb -0.01 1.46 1.64", "Sb 1.42 1.44 -0.84", "Sb 1.43 -1.45 -0.81", "Sb -1.43 1.43 -0.85", "Sb 0.00 -1.42 1.67", "Sb -1.42 -1.46 -0.82"], "nearest_slab_atoms_ang": ["H -1.89 -0.04 -3.32", "H 2.00 -0.04 -3.31", "H 0.05 3.34 -3.30"]}, "reacted": {"shape": "three-dimensional", "distances_between_neighbours_ang": [2.82, 2.85, 2.85, 2.86, 2.86, 2.86, 2.87, 2.88], "each_atom's_nearest_in_the_slab_ang": ["H 3.43", "H 3.94", "H 2.96", "H 2.86, H 3.11", "H 5.35", "H 1.72, Si 2.59"], "heights_over_the_clean_slab's_highest_atom_but_H_ang": [5.17, 6.22, 3.78, 3.6, 6.46, 2.6], "slab_bonds_parted": {"H–Si": 1}, "largest_move_of_a_slab_atom_but_H_ang": 0.03, "bader_charge_e": 0.36, "atoms'_Hirshfeld_moments_muB": [0.0, 0.0, 0.0, 0.0, 0.0, 0.0], "moment_of_the_cell_muB": 0.0, "highest_filled_and_lowest_empty_level_on_the_mesh_from_the_vacuum_eV": [-4.83, -3.54], "distance_to_its_periodic_image_ang": 7.8, "atoms_from_its_middle_ang": ["Sb -1.97 -0.75 0.53", "Sb 0.08 0.93 1.58", "Sb 1.62 0.79 -0.86", "Sb 0.21 -1.70 -1.04", "Sb 0.25 -1.91 1.82", "Sb -0.20 2.64 -2.04"], "nearest_slab_atoms_ang": ["H -1.53 1.56 -1.96", "Si 0.01 2.30 -4.60", "H 2.01 -1.03 -3.16", "H -1.97 -1.02 -3.14"]}}, "states_in_HSE06+D3(BJ)": {"flat": {"moment_of_the_cell_muB": 0.0, "highest_filled_and_lowest_empty_level_on_the_mesh_from_the_vacuum_eV": [-5.22, -3.78]}, "heaped": {"moment_of_the_cell_muB": 0.0, "highest_filled_and_lowest_empty_level_on_the_mesh_from_the_vacuum_eV": [-5.22, -3.51]}, "clean slab": {"band_edges_from_the_vacuum_on_a_3x3_mesh_through_Gamma_eV": [-5.15, -3.44]}, "D3's_part_of_heaped_less_flat_which_can_jump_with_coordination_eV": 0.16}, "lone_adatom": {"binding_against_the_free_atom_eV": {"r²SCAN+rVV10": 0.15, "PBEsol": 0.13, "rev-vdW-DF2": 0.19, "HSE06+D3(BJ)": 0.28}, "in_r²SCAN+rVV10": {"each_atom's_nearest_in_the_slab_ang": ["H 3.18, H 3.19, H 3.19"], "heights_over_the_clean_slab's_highest_atom_but_H_ang": [3.75], "largest_move_of_a_slab_atom_but_H_ang": 0.01, "bader_charge_e": 0.03, "atoms'_Hirshfeld_moments_muB": [2.8], "moment_of_the_cell_muB": 3.0, "highest_filled_and_lowest_empty_level_on_the_mesh_from_the_vacuum_eV": [-4.95, -3.66]}}, "free_atom's_unpaired_electrons": {"r²SCAN+rVV10": 3.0, "PBEsol": 3.0, "rev-vdW-DF2": 3.0, "HSE06+D3(BJ)": 3.0}, "clean_slab_in_r²SCAN+rVV10": {"band_edges_from_the_vacuum_on_a_3x3_mesh_through_Gamma_eV": [-4.92, -3.63]}, "other_runs": "Those of the lone adatom, the clean slab and the other references are in this pair's record of two atoms, and each smaller cluster's in its own.", "notes_on_the_results": {"doubts": ["With 1, 2, 3, 5 and 6 Sb a reacted structure lies lower in r²SCAN+rVV10, so the intact ones that the energies use are only metastable."]}, "run_times": ["relaxations with a learned potential, and not DFT, 5 runs (78 atoms): 1 to 32 s each on one shared H100.", "search for a cluster's structures on the learned potential PET-MAD-S v1.6.0 (78 atoms): 555 s on 8 vCPUs (AMD EPYC).", "search for a cluster's structures on the learned potential PET-OMat-S v1.0.0 (78 atoms): 579 s on 8 vCPUs (AMD EPYC).", "r²SCAN+rVV10 points of a first look at a cluster, in the DFT code, 8 runs (78 atoms): 78 to 271 s each on 8 vCPUs (AMD EPYC, AMD EPYC 9755, Intel Xeon).", "r²SCAN+rVV10 points of a first look at a cluster (first steps chosen on PET-MAD-S v1.6.0, corrected to them), in the DFT code, 9 runs (78 atoms): 87 to 315 s each on 8 vCPUs (AMD EPYC, AMD EPYC 9755, Intel Xeon).", "r²SCAN+rVV10 points of a first look at a cluster (first steps chosen on PET-OMat-S v1.0.0, corrected to them), in the DFT code, 5 runs (78 atoms): 125 to 212 s each on 8 vCPUs (Intel Xeon).", "r²SCAN+rVV10 points that relax a cluster (first steps chosen on PET-OMat-S v1.0.0, corrected to them), in the DFT code (78 atoms): 89 s on 8 vCPUs (Intel Xeon).", "r²SCAN+rVV10 points that relax a cluster, in the DFT code (78 atoms): 61 s on 8 vCPUs (Intel Xeon).", "r²SCAN+rVV10 points that relax a cluster (first steps chosen on PET-MAD-S v1.6.0, corrected to them), in the DFT code, 2 runs (78 atoms): 52 to 69 s each on 8 vCPUs (AMD EPYC 9755, Intel Xeon).", "r²SCAN+rVV10 points that relax a cluster, with the search for lower states (first steps chosen on PET-OMat-S v1.0.0, corrected to them), in the DFT code (78 atoms): 511 s on 16 vCPUs (Intel Xeon 6975P-C).", "r²SCAN+rVV10 points that relax a cluster, with the search for lower states (first steps chosen on PET-MAD-S v1.6.0, corrected to them), in the DFT code, 3 runs (78 atoms): 133 to 223 s each on 16 vCPUs (AMD EPYC, Intel Xeon, Intel Xeon 6975P-C).", "PBEsol points that relax a cluster, with the search for lower states (first steps chosen on PET-OMat-S v1.0.0, corrected to them), in the DFT code (78 atoms): 194 s on 16 vCPUs (AMD EPYC).", "rev-vdW-DF2 points that relax a cluster, with the search for lower states (first steps chosen on PET-OMat-S v1.0.0, corrected to them), in the DFT code (78 atoms): 220 s on 16 vCPUs (Intel Xeon).", "HSE06+D3(BJ) single point of a cluster on its slab, with the search for lower states, in the DFT code, 2 runs (78 atoms): 719 to 2,247 s each on 32 vCPUs (AMD EPYC 9755).", "r²SCAN+rVV10 single points of a cluster lifted off its slab, with the search for lower states, in the DFT code, 2 runs (6 atoms): 165 to 220 s each on 8 vCPUs (Intel Xeon).", "PBEsol points that relax a cluster, with the search for lower states (first steps chosen on PET-MAD-S v1.6.0, corrected to them), in the DFT code (78 atoms): 115 s on 16 vCPUs (Intel Xeon).", "rev-vdW-DF2 points that relax a cluster, with the search for lower states (first steps chosen on PET-MAD-S v1.6.0, corrected to them), in the DFT code (78 atoms): 115 s on 16 vCPUs (Intel Xeon)."]}